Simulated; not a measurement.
{"material": "Pnma SrRuO₃(100) on Fm-3m CaF₂(110)", "family": "metals on semiconductors and insulators", "design": {"substrate": "CaF2", "film": "SrRuO3", "fit": 1}, "method": "One abrupt interface between two stoichiometric slabs in vacuum, at 0 K, with the film strained to the substrate. Indices are on the axes of each space group's standard setting. Each crystal was relaxed beforehand in r²SCAN+rVV10 in VASP. The learned potential PET-MAD ranked its faces and endings, and with D3 chose the arrangement, and but for magnetic metals and some other magnets set the film's thinning and inner displacements and each slab's far face, which DFT holds as they are. r²SCAN+rVV10 in our DFT code (PAW, 480 eV, dipole correction) relaxed up to 6 Å on each side of the interface, and the same atoms of each slab alone, for up to three pairs of endings. The values are those of the pair with the highest work of separation less the cost of its two cuts, which is the potential's less what the bare slabs gain in DFT. Band edges are those of the unstrained bulk crystals in HSE06, plus any spin–orbit shift from r²SCAN in VASP, lined up by the atoms' potentials in each slab's middle, and followed to the interface along any field there.", "check_against_measurements": {"summary": "The barriers were compared with published measurements on 249 pairs, whatever face was measured and with a pair's two barriers related by its measured gap, and were 0.45 eV off for electrons and 0.53 for holes (root mean square), with the largest misses on wide gaps. Their differences between two substrates under one metal beat predicting none, though for electrons only narrowly without the gaps of over 5 eV, but those between two metals on one substrate didn't: they were 0.44 eV off against 0.38, though 70% of those measured at 0.2 eV or more had the right sign. The works were compared with those of 62 pairs, mostly from liquid drops on ceramics or glass and then raised by 28% (the median by which the solid metals' calculated surface energies exceed their liquids' measured surface tensions), and were 0.76 J/m² too high on average, most of all on nitrides, SiC and diamond, and their differences were worse than predicting none (1.04 against 0.54 J/m²). The dipole is unchecked. Where two metals' barriers were calculated to differ by 0.65 eV or more, the measured difference was typically a third of that, so a ranking of metals is the calculation's, and may not hold in real contacts. The 25 electron barriers that were calculated at 0.6 eV or less, with 1.5 eV or more for holes, were 0.5 eV too low on average. About a fifth of the library was added after this comparison: most of its magnets, ordered alloys and semimetals, every crystal of over 24 atoms, and those with Pr, Nd or a noble gas. Eleven electron barriers with those metals, seven of them Cr's, were then 0.77 eV off, or 0.43 without Cr on BN, which was 2.2 eV too low. Three more were stopped unfinished.", "properties": {"electron barrier": {"bar": "missed, with an error in a change of substrate of 0.63 eV, against a bar of 0.40 and 1.31 for predicting no change", "least_change_taken_as_resolved": "0.65 eV"}, "hole barrier": {"bar": "missed, with an error in a change of substrate of 0.80 eV, against a bar of 0.40 and 1.71 for predicting no change", "least_change_taken_as_resolved": "0.8 eV"}}, "failed": {"a barrier's change between two metals on one substrate": "an error of 0.44 eV, against a bar of 0.40 and 0.38 for predicting no change", "work of separation": "an error in a change of 1.04 J/m², against a bar of 0.45 and 0.54 for predicting no change"}}, "known_limit": "Against measurements of liquid metals on crystals with a gap, this method's works of separation did worse than predicting no change. They are those of ideal, clean faces, and can be many times the measured ones, above all on diamond, SiC and nitrides. Our DFT code often warns that a k-mesh, which is shifted off Γ, lacks the crystal's symmetry. For 107 bulk crystals with that warning, the HSE06 gaps were within 0.1 eV of VASP's. Its effect on the slabs is untested.", "warnings": ["Nothing tests how far the two crystals would react in time, or whether this interface could be grown. Other faces, endings or oxygen contents can give very different values."], "caution": "Some of these results are doubtful; see the notes after them.", "substrate": {"formula": "CaF2", "space_group": "Fm-3m", "lattice_lengths_A": [5.427, 5.427, 5.427], "face": "(110)", "cells_in_the_ending": 1, "outer_planes_before_relaxing": "CaF₂, CaF₂ at 1.9 Å", "on_the_relaxed_bare_face": "each element's outermost atom lies at a depth of 0.0 Å for F and 0.2 Å for Ca", "hse06_gap_eV": 9.49, "r2scan_rvv10_gap_without_spin_orbit_coupling_eV": 7.94, "spin_orbit_coupling_included": false, "bare_ionisation_energy_eV": 8.78, "bare_electron_affinity_eV": -0.71}, "film": {"formula": "SrRuO3", "space_group": "Pnma", "lattice_lengths_A": [5.531, 7.848, 5.568], "face": "(100)", "cells_in_the_ending": 1, "outer_planes_before_relaxing": "O, O at 0.3 Å, Sr₂Ru₂O₂ at 1.5 Å, O₂ at 2.8 Å (the cut goes through a plane of O₂, and leaves it partly filled, with O)", "on_the_relaxed_bare_face": "each element's outermost atom lies at a depth of 0.0 Å for O, 1.0 Å for Sr and 1.1 Å for Ru", "note": "The lattice lengths are the unstrained crystal's, and the bare levels the strained film's.", "bare_work_function_eV": 4.98}, "fit": "1 cell of SrRuO₃(100) on 2 of CaF₂(110), with [001] along [001], in 41.6 Å² and 110 atoms; the film is strained by −2.2% and −2.5% in the plane and +2.6% along its normal", "values": {"electron_barrier_eV": 2.31, "hole_barrier_eV": 7.18, "work_of_separation_J_per_m2": 1.11, "shortest_distance_across_A": 2.12, "interface_dipole_eV": 3.38}, "standard_errors": {}, "definitions": {"electron_barrier_eV": "The substrate's conduction edge less the Fermi level.", "hole_barrier_eV": "The Fermi level less the substrate's valence edge.", "work_of_separation_J_per_m2": "The energy to part the interface into two relaxed slabs, with the film still strained.", "shortest_distance_across_A": "The shortest distance between an atom of the substrate and one of the film.", "interface_dipole_eV": "How far joining raises the film's levels against the substrate's, from where a common vacuum level puts them."}, "search": ["the learned potential PET-MAD, with D3's dispersion, relaxed 30 placings of 3 pairs of endings, and has a work of separation of 1.68 J/m² for this one", "CaF₂ ends, before relaxing and in one cell of its face, in CaF₂, CaF₂ at 1.9 Å", "SrRuO₃ ends, before relaxing and in one cell of its face, in O, O at 0.3 Å, Sr₂Ru₂O₂ at 1.5 Å, O₂ at 2.8 Å (the cut goes through a plane of O₂, and leaves it partly filled, with O)", "in the search, ferromagnetic SrRuO₃ kept its bulk's structure throughout"], "other_endings": ["in the same DFT with SrRuO₃ ending in O₂, Sr₂Ru₂O₂ at 1.2 Å, O₂ at 2.4 Å, O₂ at 2.8 Å, which ranks 0.10 J/m² behind: electron barrier 3.34 eV, hole barrier 6.15 eV, dipole +2.41 eV and work of separation 1.02 J/m², with a bare work function of 5.04 eV for SrRuO₃ and Ru–F nearest across (its joined cell's furthest atom, of F, moved 2.77 Å; less sure, for a rearranged joined cell, the start of a reaction or of mixing and an unsettled relaxation)", "in the same DFT with SrRuO₃ ending in SrRu₂O₂, O₂ at 1.2 Å, O₂ at 1.6 Å, Sr₂Ru₂O₂ at 2.8 Å (the cut goes through a plane of Sr₂Ru₂O₂, and leaves it partly filled, with SrRu₂O₂), which ranks 0.42 J/m² behind: electron barrier 2.60 eV, hole barrier 6.90 eV, dipole +1.41 eV and work of separation 1.13 J/m², with a bare work function of 3.29 eV for SrRuO₃ and O–Ca nearest across (its joined cell's furthest atom, of O, moved 0.32 Å)"], "bonding": "shortest distance across 2.12 Å (Ru–F, the film's atom first); contacts within 1.17 times their covalent radii and 0.7 Å of both atoms' shortest: Ru–F 4.8 per nm² at 2.12–2.13 Å, O–Ca 4.8 per nm² at 2.16–2.18 Å, Sr–F 7.2 per nm² at 2.44–2.58 Å", "structure": {"cell_A": [[0.0, 5.427, 0.0], [-7.675, 0.0, 0.0], [0.0, 0.0, 48.0]], "symbols": "Ca F F Ca F F Ca F F Ca F F Ca F F Ca F F Ca F F Ca F F Ca F F Ca F F Ca F F Ca F F Ca F F Ca F F Ca F F Ca F F Ca F F Ca F F Ca F F Ca F F O O Sr O Ru Ru O Sr O O O O Sr O Ru Ru O Sr O O O O Sr O Ru Ru O Sr O O O O Sr O Ru Ru O Sr O O O O Sr O Ru Ru O Sr O O", "substrate_atoms": 60, "positions_from_the_learned_potential_A": [[-1.92, 2.71, 7.5], [-3.83, 4.0, 7.32], [-3.83, 1.43, 7.31], [-3.84, 5.43, 9.17], [-1.92, 1.35, 9.27], [-1.92, 4.08, 9.27], [-1.92, 2.71, 11.19], [-3.84, 4.07, 11.16], [-3.84, 1.35, 11.16], [-3.84, 0.0, 13.08], [-1.92, 1.36, 13.08], [-1.92, 4.07, 13.08], [-1.92, 2.71, 15.0], [-3.84, 4.07, 15.0], [-3.84, 1.36, 15.0], [-3.84, 0.0, 16.92], [-1.92, 1.36, 16.92], [-1.92, 4.07, 16.92], [-1.92, 2.71, 18.84], [-3.84, 4.07, 18.84], [-3.84, 1.36, 18.84], [-3.84, 0.0, 20.73], [-1.92, 1.42, 20.76], [-1.91, 4.14, 20.82], [-1.92, 2.87, 22.63], [-4.05, 4.05, 22.73], [-3.64, 1.38, 22.79], [-3.88, 5.35, 24.62], [-3.97, 1.23, 26.48], [-1.93, 4.47, 24.22], [-5.75, 2.71, 7.5], [-7.67, 4.0, 7.32], [-7.67, 1.43, 7.31], [-7.67, 5.43, 9.17], [-5.75, 1.35, 9.27], [-5.75, 4.08, 9.27], [-5.76, 2.71, 11.19], [-7.67, 4.07, 11.16], [-7.67, 1.35, 11.16], [0.0, 0.0, 13.08], [-5.76, 1.36, 13.08], [-5.76, 4.07, 13.08], [-5.76, 2.71, 15.0], [0.0, 4.07, 15.0], [-7.67, 1.36, 15.0], [-7.67, 0.0, 16.92], [-5.76, 1.36, 16.92], [-5.76, 4.07, 16.92], [-5.76, 2.71, 18.84], [-7.67, 4.07, 18.84], [0.0, 1.36, 18.84], [-7.67, 0.0, 20.74], [-5.76, 1.29, 20.83], [-5.76, 4.02, 20.74], [-5.76, 2.57, 22.65], [-7.44, 4.08, 22.78], [-0.2, 1.39, 22.79], [-0.01, 0.04, 24.65], [-5.77, 1.11, 24.39], [-0.0, 3.81, 26.19], [-3.98, 0.85, 40.69], [-0.15, 3.56, 40.36], [-2.28, 2.35, 39.23], [-6.12, 5.38, 39.13], [-4.2, 5.08, 39.11], [-0.37, 5.08, 39.11], [-2.28, 4.78, 39.08], [-6.12, 2.38, 38.98], [-0.59, 1.17, 37.85], [-3.98, 1.17, 37.85], [-0.15, 3.88, 37.52], [-4.42, 3.88, 37.52], [-2.28, 5.1, 36.39], [-6.12, 2.06, 36.29], [-4.2, 2.36, 36.27], [-0.37, 2.36, 36.27], [-2.28, 2.66, 36.25], [-6.12, 5.06, 36.14], [-0.59, 0.85, 35.01], [-3.98, 0.85, 35.01], [-0.15, 3.56, 34.68], [-4.42, 3.56, 34.68], [-2.28, 2.35, 33.56], [-6.12, 5.38, 33.45], [-4.2, 5.08, 33.43], [-0.37, 5.08, 33.43], [-2.28, 4.78, 33.41], [-6.12, 2.38, 33.3], [-0.59, 1.17, 32.18], [-3.98, 1.17, 32.18], [-0.15, 3.88, 31.84], [-4.42, 3.88, 31.84], [-2.28, 5.1, 30.72], [-6.12, 2.06, 30.61], [-4.2, 2.36, 30.59], [-0.37, 2.36, 30.59], [-2.28, 2.66, 30.57], [-6.12, 5.06, 30.46], [-0.59, 0.85, 29.34], [-3.98, 0.85, 29.34], [-0.15, 3.56, 29.01], [-4.42, 3.56, 29.01], [-2.28, 2.35, 27.88], [-6.12, 5.38, 27.77], [-4.2, 5.08, 27.75], [-0.37, 5.08, 27.75], [-2.28, 4.78, 27.73], [-6.12, 2.38, 27.63], [-0.59, 1.17, 26.5], [-4.42, 3.88, 26.17]], "relaxed_positions_A": [[-1.92, 2.71, 7.5], [-3.83, 4.0, 7.32], [-3.83, 1.43, 7.31], [-3.84, 5.43, 9.17], [-1.92, 1.35, 9.27], [-1.92, 4.08, 9.27], [-1.92, 2.71, 11.19], [-3.84, 4.07, 11.16], [-3.84, 1.35, 11.16], [-3.84, 0.0, 13.08], [-1.92, 1.36, 13.08], [-1.92, 4.07, 13.08], [-1.92, 2.71, 15.0], [-3.84, 4.07, 15.0], [-3.84, 1.36, 15.0], [-3.84, 0.0, 16.92], [-1.92, 1.36, 16.92], [-1.92, 4.07, 16.92], [-1.92, 2.71, 18.84], [-3.84, 4.07, 18.84], [-3.84, 1.36, 18.84], [-3.83, 0.01, 20.79], [-1.91, 1.4, 20.73], [-1.91, 4.12, 20.8], [-1.9, 2.87, 22.65], [-4.06, 4.09, 22.72], [-3.65, 1.41, 22.74], [-3.84, 5.41, 24.69], [-3.97, 1.24, 26.5], [-1.9, 4.62, 24.04], [-5.75, 2.71, 7.5], [-7.67, 4.0, 7.32], [-7.67, 1.43, 7.31], [-7.67, 5.43, 9.17], [-5.75, 1.35, 9.27], [-5.75, 4.08, 9.27], [-5.76, 2.71, 11.19], [-7.67, 4.07, 11.16], [-7.67, 1.35, 11.16], [0.0, 0.0, 13.08], [-5.76, 1.36, 13.08], [-5.76, 4.07, 13.08], [-5.76, 2.71, 15.0], [0.0, 4.07, 15.0], [-7.67, 1.36, 15.0], [-7.67, 0.0, 16.92], [-5.76, 1.36, 16.92], [-5.76, 4.07, 16.92], [-5.76, 2.71, 18.84], [-7.67, 4.07, 18.84], [0.0, 1.36, 18.84], [-7.67, 0.0, 20.8], [-5.75, 1.32, 20.81], [-5.75, 4.04, 20.7], [-5.73, 2.59, 22.66], [-7.42, 4.07, 22.73], [-0.17, 1.4, 22.74], [0.03, 0.04, 24.69], [-5.75, 1.18, 24.39], [-0.12, 3.83, 26.13], [-3.98, 0.84, 40.64], [-0.15, 3.55, 40.31], [-2.29, 2.33, 39.18], [-6.12, 5.36, 39.08], [-4.2, 5.06, 39.06], [-0.37, 5.06, 39.06], [-2.29, 4.76, 39.04], [-6.12, 2.37, 38.93], [-0.59, 1.15, 37.8], [-3.98, 1.15, 37.8], [-0.15, 3.87, 37.47], [-4.42, 3.87, 37.47], [-2.29, 5.08, 36.35], [-6.12, 2.05, 36.24], [-4.2, 2.35, 36.22], [-0.37, 2.35, 36.22], [-2.29, 2.65, 36.2], [-6.12, 5.05, 36.09], [-0.59, 0.84, 34.97], [-3.98, 0.84, 34.97], [-0.15, 3.55, 34.63], [-4.42, 3.55, 34.63], [-2.29, 2.33, 33.51], [-6.12, 5.36, 33.4], [-4.2, 5.06, 33.38], [-0.37, 5.06, 33.38], [-2.29, 4.76, 33.36], [-6.12, 2.37, 33.25], [-0.61, 1.16, 32.14], [-3.96, 1.18, 32.15], [-0.16, 3.88, 31.79], [-4.41, 3.89, 31.78], [-2.29, 5.09, 30.77], [-6.12, 2.02, 30.67], [-4.21, 2.32, 30.54], [-0.35, 2.34, 30.54], [-2.29, 2.66, 30.47], [-6.13, 5.0, 30.39], [-0.64, 0.79, 29.34], [-3.96, 0.78, 29.33], [-0.1, 3.48, 28.93], [-4.52, 3.43, 28.9], [-2.25, 2.3, 27.87], [-6.14, 5.44, 27.83], [-4.24, 4.98, 27.78], [-0.39, 5.11, 27.8], [-2.3, 4.74, 27.69], [-6.14, 2.42, 27.26], [-0.57, 1.13, 26.48], [-4.53, 3.97, 26.14]], "largest_force_eV_per_A": 0.067}, "notes_on_the_results": {"warnings": ["The joined cell has rearranged, moving an atom of F in CaF₂ by 2.8 Å, and another search could end elsewhere.", "The crystals have begun to react or mix, and the values include that. These atoms have lost at least half of their shortest bonds to their own crystal, and are bonded to the other: 2 F of CaF₂ (from Ca to Ru)."]}, "run_times": ["structure search with the learned potential PET-MAD and D3 (110 atoms): 293 s on 16 vCPUs (AMD EPYC).", "r²SCAN+rVV10 potentials and edges of a bulk crystal in our DFT code (3 atoms): 9 s on 16 vCPUs (Intel Xeon).", "HSE06 band edges of a bulk crystal in our DFT code (3 atoms): 5 s on 16 vCPUs (Intel Xeon).", "r²SCAN+rVV10 relaxation of a slab in our DFT code, 6 runs (50 to 110 atoms): 70 to 1,715 s each on 16 vCPUs (AMD EPYC, Intel Xeon).", "r²SCAN+rVV10 single point of a slab in our DFT code, 7 runs (50 to 110 atoms): 71 to 1,197 s each on 16 vCPUs (Intel Xeon).", "r²SCAN+rVV10 relaxation of a slab in our DFT code, 4 runs (50 to 110 atoms): 1,213 to 4,725 s each on 16 vCPUs (Intel Xeon).", "r²SCAN+rVV10 relaxation of a slab in our DFT code (110 atoms): 3,794 s on 16 vCPUs (Intel Xeon)."]}